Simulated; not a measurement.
{"formula": "LaRhIr2B2", "space_group": "Cmmm", "property": "Bader charges", "method": {"name": "r²SCAN, with Bader's analysis of the density", "program": "our DFT code", "known_error": "In our tests on over 100 crystals, our DFT code's and VASP's mean charges of an element differed by 0.01 e in the median, and by about 0.3 e at most, in perchlorates, where our DFT code's match a calculation with all the electrons."}, "notes": ["A Bader charge is not an oxidation state: in a salt it's usually smaller, and in an alloy it also counts how the atoms share the space.", "Our own script averages the atoms' charges, and gives any maximum of the density on a bond between two like atoms of a non-metal or metalloid to those atoms.", "Electrons between the atoms, as in an electride, count as an atom's unless the density has a maximum there.", "The values leave out spin–orbit coupling."], "values": {"mean_charges_e": {"La": 1.55, "Rh": -0.32, "Ir": -0.57, "B": -0.04}, "mean_basin_volumes_Å3": {"La": 17.9, "Rh": 15.4, "Ir": 17.3, "B": 7.5}}, "structure": {"cell": {"a": 5.535, "b": 9.61, "c": 3.114}, "sites": [["La", "2a", 0, 0, 0], ["Rh", "2c", 0.5, 0, 0.5], ["Ir", "4f", 0.25, 0.25, 0.5], ["B", "4i", 0, 0.333, 0]], "relaxed_in": "r²SCAN", "starting_structure": "a guess, made by putting other elements into another crystal's structure, and relaxing or resizing it with learned potentials"}, "ground_state": {"method": "r²SCAN", "program": "our DFT code", "energy_above_hull_meV_per_atom": 44, "magnetic_order": "none"}, "run_times": {"this_property": ["Our DFT code, r²SCAN single point with Bader charges (6 atoms, 1,080 k-points): 27 s on 4 vCPUs (AMD EPYC)."]}}